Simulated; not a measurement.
{"formula": "Ca2Au6Sn3", "space_group": "P-62m", "property": "Bader charges", "method": {"name": "r²SCAN, with Bader's analysis of the density", "program": "our DFT code", "known_error": "In our tests on over 100 crystals, our DFT code's and VASP's mean charges of an element differed by 0.01 e in the median, and by about 0.3 e at most, in perchlorates, where our DFT code's match a calculation with all the electrons."}, "notes": ["Sites are numbered by element in the order of the structure's list, and are given only where an element's atoms differ by 0.05 e or more.", "A Bader charge is not an oxidation state: in a salt it's usually smaller, and in an alloy it also counts how the atoms share the space.", "Our own script averages the atoms' charges, and gives any maximum of the density on a bond between two like atoms of a non-metal or metalloid to those atoms.", "Electrons between the atoms, as in an electride, count as an atom's unless the density has a maximum there.", "The values leave out spin–orbit coupling."], "values": {"mean_charges_e": {"Ca": 1.48, "Au": -0.67, "Sn": 0.36}, "charges_of_unlike_sites_e": {"Au1": -0.61, "Au2": -0.73}, "mean_basin_volumes_Å3": {"Ca": 15.4, "Au": 26.2, "Sn": 23.2}}, "structure": {"cell": {"a": 8.019, "c": 4.625}, "sites": [["Ca", "2c", "1/3", "2/3", 0], ["Au", "3f", 0.2026, 0, 0], ["Au", "3g", 0.6976, 0, 0.5], ["Sn", "3g", 0.3699, 0, 0.5]], "relaxed_in": "r²SCAN", "starting_structure": "a guess, made by putting other elements into a known structure and scaling its cell"}, "ground_state": {"method": "r²SCAN", "program": "our DFT code", "energy_above_hull_meV_per_atom": 85, "magnetic_order": "none"}, "run_times": {"this_property": ["Our DFT code, r²SCAN single point with Bader charges (11 atoms, 396 k-points): 72 s on 4 vCPUs (Intel Xeon)."]}}